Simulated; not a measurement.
{"material": "P2/c LuTaO₄(11-1) on P2₁/c Ag₂SiS₃(001)", "family": "junctions of semiconductors and insulators", "design": {"substrate": "Ag2SiS3", "film": "LuTaO4", "fit": 1}, "method": "One abrupt interface between two stoichiometric slabs in vacuum, at 0 K, with the film strained to the substrate. Indices are on the axes of each space group's standard setting. Each crystal was relaxed beforehand in r²SCAN+rVV10 in VASP. The learned potential PET-MAD ranked its faces and endings, and with D3 chose the arrangement, and but for magnetic metals and some other magnets set the film's thinning and inner displacements and each slab's far face, which DFT holds as they are. r²SCAN+rVV10 in our DFT code (PAW, 480 eV, dipole correction) relaxed up to 6 Å on each side of the interface, and the same atoms of each slab alone, for up to three pairs of endings. The values are those of the pair with the highest work of separation less the cost of its two cuts, which is the potential's less what the bare slabs gain in DFT. Band edges are those of the unstrained bulk crystals in HSE06, plus any spin–orbit shift from r²SCAN in VASP, lined up by the atoms' potentials in each slab's middle, and followed to the interface along any field there.", "check_against_measurements": {"summary": "The valence offsets were compared with published measurements on 103 pairs, whatever face was measured, and the conduction offsets on 40, many of them derived from measured gaps. They were 0.91 and 0.93 eV off (root mean square). Half of the valence offsets were within 0.38 eV, but 19 missed by over 1 eV, and the worst by 3.9 eV. Sorted afterwards, those with a face that is said to be made neutral by a partly filled plane, or with a warning of a field, did no better than predicting no change, and those with a gap of over 6 eV were about 1.2 eV off. The work and the dipole are unchecked. About a fifth of the library was added after this comparison: most of its magnets, ordered alloys and semimetals, every crystal of over 24 atoms, and those with Pr, Nd or a noble gas.", "properties": {"valence offset": {"bar": "missed, with a mean error in a change of 0.92 eV, against a bar of 0.35 and 1.76 for predicting no change", "least_change_taken_as_resolved": "0.95 eV"}, "conduction offset": {"bar": "missed, with a mean error in a change of 0.70 eV, against a bar of 0.35 and 1.42 for predicting no change", "least_change_taken_as_resolved": "0.95 eV"}}}, "known_limit": "Where our DFT code holds a lanthanide's 4f shell in the core, it uses pslibrary's PAW files with an added f projector. That projector was set by agreement with VASP, so a repeat in VASP isn't wholly independent.", "warnings": ["The 4f electrons of Lu are held in the core, as for a trivalent atom, by pslibrary's PAW files with an added f projector that was set by agreement with VASP.", "Nothing tests how far the two crystals would react in time, or whether this interface could be grown. Other faces, endings or oxygen contents can give very different values."], "caution": "Some of these results are doubtful; see the notes after them.", "substrate": {"formula": "Ag2SiS3", "space_group": "P2_1/c", "lattice_lengths_A": [6.587, 6.612, 13.043], "face": "(001)", "cells_in_the_ending": 1, "outer_planes_before_relaxing": "Ag, S₂ at 1.1 Å, Ag at 1.6 Å, Si₂S at 2.8 Å (the cut goes through a plane of Ag₂, and leaves it partly filled, with Ag)", "on_the_relaxed_bare_face": "each element's outermost atom lies at a depth of 0.0 Å for Ag, 0.2 Å for S and 2.0 Å for Si", "hse06_gap_eV": 2.51, "r2scan_rvv10_gap_without_spin_orbit_coupling_eV": 1.82, "spin_orbit_coupling_included": true, "bare_ionisation_energy_eV": 6.14, "bare_electron_affinity_eV": 3.63}, "film": {"formula": "LuTaO4", "space_group": "P2/c", "lattice_lengths_A": [5.021, 5.373, 5.188], "face": "(11-1)", "cells_in_the_ending": 1, "outer_planes_before_relaxing": "O₃, Lu₂TaO at 0.9 Å, TaO at 1.2 Å, O₃ at 2.0 Å", "on_the_relaxed_bare_face": "each element's outermost atom lies at a depth of 0.0 Å for O, 1.1 Å for Ta and 1.2 Å for Lu", "note": "The lattice lengths are the unstrained crystal's, and the bare levels the strained film's.", "hse06_gap_eV": 5.71, "r2scan_rvv10_gap_without_spin_orbit_coupling_eV": 4.63, "spin_orbit_coupling_included": true, "bare_ionisation_energy_eV": 8.44, "bare_electron_affinity_eV": 2.73}, "fit": "2 cells of LuTaO₄(11-1) on 2 of Ag₂SiS₃(001), with [101] along [010], in 87.1 Å² and 240 atoms; the film is strained by +0.4% and −3.6% in the plane and +1.9% along its normal", "values": {"valence_offset_eV": -2.36, "conduction_offset_eV": 0.84, "work_of_separation_J_per_m2": 0.37, "shortest_distance_across_A": 2.34, "interface_dipole_eV": -0.06, "alignment": "straddling (type I), with the lower conduction edge in Ag₂SiS₃ and the higher valence edge in Ag₂SiS₃"}, "standard_errors": {"work_of_separation_J_per_m2": 0.01, "valence_offset_eV": 0.08, "conduction_offset_eV": 0.08, "interface_dipole_eV": 0.08, "shortest_distance_across_A": 0.02}, "definitions": {"valence_offset_eV": "The film's valence edge less the substrate's.", "conduction_offset_eV": "The film's conduction edge less the substrate's.", "work_of_separation_J_per_m2": "The energy to part the interface into two relaxed slabs, with the film still strained.", "shortest_distance_across_A": "The shortest distance between an atom of the substrate and one of the film.", "interface_dipole_eV": "How far joining raises the film's levels against the substrate's, from where a common vacuum level puts them.", "standard_errors": "Rough allowances for tied endings, a field in a slab, charge in r²SCAN's bands or a semimetal's gap on the k-mesh. They aren't statistical, and leave out the method's own error."}, "search": ["the learned potential PET-MAD, with D3's dispersion, relaxed 64 placings of 2 pairs of endings, and has a work of separation of 0.37 J/m² for this one", "Ag₂SiS₃ ends, before relaxing and in one cell of its face, in Ag, S₂ at 1.1 Å, Ag at 1.6 Å, Si₂S at 2.8 Å (the cut goes through a plane of Ag₂, and leaves it partly filled, with Ag)", "LuTaO₄ ends, before relaxing and in one cell of its face, in O₃, Lu₂TaO at 0.9 Å, TaO at 1.2 Å, O₃ at 2.0 Å"], "other_endings": ["in the same DFT with Ag₂SiS₃ ending in Ag, S₂ at 1.2 Å, Ag at 1.7 Å, Si₂S at 2.8 Å (the cut goes through a plane of Ag₂, and leaves it partly filled, with Ag), which ranks 0.02 J/m² behind: valence offset −2.53 eV, conduction offset +0.67 eV, dipole −0.21 eV and work of separation 0.36 J/m², with a bare ionisation energy of 6.12 eV for Ag₂SiS₃ and O–Ag nearest across (its joined cell's furthest atom, of Ag, moved 0.93 Å)", "another pair of endings ties with the first, in this ranking or in the potential's alone, so its values could have come first"], "bonding": "shortest distance across 2.34 Å (O–Ag, the film's atom first); contacts within 1.17 times their covalent radii and 0.7 Å of both atoms' shortest: O–Ag 2.3 per nm² at 2.34–2.44 Å", "structure": {"cell_A": [[0.0, 6.612, 0.0], [-13.175, 0.0, 0.0], [0.0, 0.0, 56.0]], "symbols": "Ag S S Ag S Si Si S Ag S S Ag Ag S S Ag S Si Si S Ag S S Ag Ag S S Ag S Si Si S Ag S S Ag Ag S S Ag S Si Si S Ag S S Ag Ag S S Ag S Si Si S Ag S S Ag Ag S S Ag S Si Si S Ag S S Ag Ag S S Ag S Si Si S Ag S S Ag Ag S S Ag S Si Si S Ag S S Ag O O O O Ta Lu Lu Ta O O O O O O O O Ta Lu Lu Ta O O O O O O O O Ta Lu Lu Ta O O O O O O O O Ta Lu Lu Ta O O O O O O O O Ta Lu Lu Ta O O O O O O O O Ta Lu Lu Ta O O O O O O O O Ta Lu Lu Ta O O O O O O O O Ta Lu Lu Ta O O O O O O O O Ta Lu Lu Ta O O O O O O O O Ta Lu Lu Ta O O O O O O O O Ta Lu Lu Ta O O O O O O O O Ta Lu Lu Ta O O O O", "substrate_atoms": 96, "positions_from_the_learned_potential_A": [[-2.28, 3.22, 7.25], [-0.42, 1.69, 7.41], [-4.02, 4.85, 7.38], [-6.17, 3.92, 8.25], [-3.49, 1.19, 9.04], [-1.31, 1.07, 9.21], [-3.35, 5.64, 9.2], [-1.2, 5.54, 9.48], [-4.87, 2.58, 10.63], [-0.69, 2.01, 10.98], [-4.32, 5.0, 10.96], [-2.39, 3.53, 12.12], [-5.78, 0.22, 12.15], [-3.85, 1.68, 13.24], [-0.91, 5.32, 13.3], [-3.32, 5.88, 13.78], [-0.4, 2.18, 14.74], [-4.83, 2.28, 15.0], [-0.29, 4.33, 15.03], [-4.72, 4.44, 15.29], [-1.81, 0.73, 16.25], [-4.22, 1.29, 16.73], [-1.28, 4.94, 16.79], [-5.93, 6.39, 17.88], [-2.73, 3.08, 17.91], [-0.8, 1.63, 19.01], [-4.45, 4.6, 19.06], [-0.27, 4.04, 19.54], [-3.94, 1.13, 20.5], [-1.78, 1.03, 20.76], [-3.83, 5.59, 20.8], [-1.67, 5.48, 21.06], [-5.34, 2.57, 22.02], [-1.17, 2.01, 22.5], [-4.81, 4.98, 22.55], [-2.88, 3.53, 23.65], [-6.27, 0.22, 23.68], [-4.36, 1.74, 24.84], [-1.35, 5.26, 24.78], [-3.73, 5.95, 25.14], [-0.88, 2.13, 26.3], [-5.31, 2.45, 26.58], [-0.81, 4.28, 26.56], [-5.22, 4.61, 26.69], [-2.51, 0.58, 27.6], [-4.6, 1.67, 28.38], [-1.85, 4.87, 28.27], [-6.41, 6.6, 28.45], [-8.87, 3.22, 7.25], [-7.01, 1.69, 7.41], [-10.61, 4.85, 7.38], [-12.76, 3.92, 8.25], [-10.08, 1.19, 9.04], [-7.9, 1.07, 9.21], [-9.94, 5.64, 9.2], [-7.79, 5.54, 9.48], [-11.45, 2.58, 10.63], [-7.28, 2.01, 10.98], [-10.91, 5.0, 10.96], [-8.98, 3.53, 12.12], [-12.37, 0.22, 12.15], [-10.44, 1.68, 13.24], [-7.5, 5.32, 13.3], [-9.9, 5.88, 13.78], [-6.99, 2.18, 14.74], [-11.42, 2.28, 15.0], [-6.88, 4.33, 15.03], [-11.31, 4.44, 15.29], [-8.39, 0.73, 16.25], [-10.8, 1.29, 16.73], [-7.86, 4.94, 16.79], [-12.52, 6.39, 17.88], [-9.32, 3.08, 17.91], [-7.39, 1.63, 19.01], [-11.03, 4.6, 19.06], [-6.86, 4.04, 19.54], [-10.53, 1.13, 20.5], [-8.37, 1.03, 20.76], [-10.42, 5.59, 20.8], [-8.26, 5.48, 21.06], [-11.93, 2.57, 22.02], [-7.75, 2.01, 22.5], [-11.4, 4.98, 22.55], [-9.47, 3.53, 23.65], [-12.86, 0.22, 23.68], [-10.9, 1.66, 24.92], [-8.03, 5.37, 24.74], [-10.46, 5.83, 25.28], [-7.46, 2.3, 26.29], [-11.92, 2.28, 26.65], [-7.4, 4.46, 26.51], [-11.82, 4.44, 26.86], [-9.06, 0.77, 27.55], [-11.29, 1.44, 28.47], [-8.35, 5.08, 28.26], [-13.1, 6.38, 28.64], [-12.2, 1.99, 48.75], [-11.65, 5.05, 48.41], [-2.69, 3.21, 48.48], [-2.23, 0.45, 48.04], [-12.7, 3.39, 47.65], [-3.03, 5.09, 47.54], [-13.14, 0.2, 47.53], [-3.38, 1.85, 47.5], [-0.86, 4.81, 47.56], [-0.49, 2.17, 46.61], [-11.11, 3.39, 46.58], [-11.08, 0.24, 46.54], [-2.94, 1.9, 45.5], [-2.73, 5.12, 45.34], [-0.39, 6.5, 45.32], [-13.09, 3.86, 44.65], [-10.55, 0.24, 44.62], [-0.86, 1.88, 44.47], [-10.85, 3.56, 44.35], [-1.11, 5.19, 44.2], [-11.76, 1.58, 44.18], [-11.34, 5.55, 43.54], [-2.31, 3.61, 43.45], [-2.22, 0.26, 43.36], [-0.65, 5.29, 42.28], [-0.56, 1.93, 42.19], [-11.37, 3.3, 42.13], [-10.88, 0.64, 41.46], [-1.75, 0.33, 41.44], [-11.79, 5.28, 41.3], [-2.07, 3.65, 41.19], [-12.11, 1.98, 41.05], [-2.98, 1.67, 41.03], [-2.5, 5.63, 40.36], [-0.13, 0.39, 40.3], [-0.03, 3.64, 40.21], [-11.64, 2.06, 39.13], [-11.55, 5.31, 39.03], [-2.59, 3.38, 38.98], [-2.1, 0.72, 38.31], [-12.74, 3.72, 38.28], [-3.02, 5.36, 38.15], [-13.05, 0.42, 38.03], [-3.33, 2.06, 37.9], [-0.8, 5.06, 37.87], [-0.31, 2.4, 37.21], [-11.11, 3.77, 37.15], [-11.02, 0.42, 37.05], [-2.84, 2.17, 35.97], [-2.74, 5.43, 35.83], [-0.31, 0.17, 35.79], [-13.05, 4.14, 35.15], [-10.53, 0.52, 35.13], [-0.78, 2.16, 34.99], [-10.78, 3.82, 34.85], [-1.08, 5.48, 34.71], [-11.74, 1.85, 34.69], [-11.25, 5.81, 34.01], [-2.3, 3.89, 33.98], [-2.11, 0.56, 33.86], [-0.57, 5.52, 32.8], [-0.49, 2.33, 32.71], [-11.17, 3.51, 32.69], [-10.79, 0.92, 31.74], [-1.71, 0.63, 31.89], [-11.68, 5.52, 31.83], [-1.98, 3.99, 31.74], [-12.12, 2.34, 31.57], [-2.81, 2.03, 31.29], [-2.45, 5.9, 30.92], [-0.04, 0.66, 30.91], [-12.7, 3.85, 30.61], [-5.61, 5.29, 48.75], [-5.07, 1.75, 48.41], [-9.27, 6.51, 48.48], [-8.82, 3.75, 48.04], [-6.11, 0.09, 47.65], [-9.61, 1.78, 47.54], [-6.55, 3.51, 47.53], [-9.97, 5.16, 47.5], [-7.44, 1.5, 47.56], [-7.08, 5.47, 46.61], [-4.52, 0.08, 46.58], [-4.49, 3.54, 46.54], [-9.53, 5.21, 45.5], [-9.32, 1.81, 45.34], [-6.97, 3.2, 45.32], [-6.5, 0.55, 44.65], [-3.96, 3.54, 44.62], [-7.45, 5.19, 44.47], [-4.27, 0.26, 44.35], [-7.7, 1.89, 44.2], [-5.18, 4.88, 44.18], [-4.75, 2.24, 43.54], [-8.9, 0.31, 43.45], [-8.8, 3.56, 43.36], [-7.24, 1.98, 42.28], [-7.15, 5.23, 42.19], [-4.78, 6.6, 42.13], [-4.29, 3.95, 41.46], [-8.34, 3.64, 41.44], [-5.2, 1.97, 41.3], [-8.65, 0.34, 41.19], [-5.52, 5.29, 41.05], [-9.57, 4.98, 41.03], [-9.08, 2.32, 40.36], [-6.71, 3.69, 40.3], [-6.62, 0.34, 40.21], [-5.06, 5.37, 39.13], [-4.96, 2.01, 39.03], [-9.18, 0.07, 38.98], [-8.69, 4.03, 38.31], [-6.15, 0.42, 38.28], [-9.61, 2.05, 38.15], [-6.47, 3.73, 38.03], [-9.92, 5.37, 37.9], [-7.39, 1.75, 37.87], [-6.9, 5.71, 37.21], [-4.53, 0.47, 37.15], [-4.43, 3.72, 37.05], [-9.44, 5.47, 35.97], [-9.32, 2.1, 35.85], [-6.89, 3.47, 35.78], [-6.47, 0.81, 35.15], [-3.93, 3.83, 35.12], [-7.4, 5.44, 35.03], [-4.2, 0.55, 34.87], [-7.68, 2.16, 34.7], [-5.13, 5.16, 34.59], [-4.67, 2.53, 34.01], [-8.92, 0.6, 33.98], [-8.73, 3.77, 33.82], [-7.14, 2.16, 32.79], [-7.16, 5.58, 32.85], [-4.5, 0.32, 32.7], [-4.19, 4.23, 31.84], [-8.26, 3.83, 31.84], [-5.09, 2.25, 31.75], [-8.59, 0.6, 31.78], [-5.54, 5.6, 31.87], [-9.42, 5.24, 31.33], [-8.92, 2.48, 30.82], [-6.55, 3.98, 30.98], [-6.22, 0.34, 30.75]], "relaxed_positions_A": [[-2.28, 3.22, 7.25], [-0.42, 1.69, 7.41], [-4.02, 4.85, 7.38], [-6.17, 3.92, 8.25], [-3.49, 1.19, 9.04], [-1.31, 1.07, 9.21], [-3.35, 5.64, 9.2], [-1.2, 5.54, 9.48], [-4.87, 2.58, 10.63], [-0.69, 2.01, 10.98], [-4.32, 5.0, 10.96], [-2.39, 3.53, 12.12], [-5.78, 0.22, 12.15], [-3.85, 1.68, 13.24], [-0.91, 5.32, 13.3], [-3.32, 5.88, 13.78], [-0.4, 2.18, 14.74], [-4.83, 2.28, 15.0], [-0.29, 4.33, 15.03], [-4.72, 4.44, 15.29], [-1.81, 0.73, 16.25], [-4.22, 1.29, 16.73], [-1.28, 4.94, 16.79], [-5.93, 6.39, 17.88], [-2.73, 3.08, 17.91], [-0.8, 1.63, 19.01], [-4.45, 4.6, 19.06], [-0.27, 4.04, 19.54], [-3.94, 1.13, 20.5], [-1.78, 1.03, 20.76], [-3.83, 5.59, 20.8], [-1.67, 5.48, 21.06], [-5.34, 2.57, 22.02], [-1.17, 2.01, 22.5], [-4.81, 4.98, 22.55], [-2.88, 3.53, 23.65], [-6.27, 0.22, 23.68], [-4.36, 1.74, 24.82], [-1.36, 5.27, 24.78], [-3.76, 5.94, 25.16], [-0.89, 2.12, 26.3], [-5.3, 2.43, 26.58], [-0.83, 4.29, 26.55], [-5.24, 4.6, 26.72], [-2.49, 0.59, 27.63], [-4.61, 1.63, 28.38], [-1.89, 4.85, 28.26], [-6.46, 6.59, 28.47], [-8.87, 3.22, 7.25], [-7.01, 1.69, 7.41], [-10.61, 4.85, 7.38], [-12.76, 3.92, 8.25], [-10.08, 1.19, 9.04], [-7.9, 1.07, 9.21], [-9.94, 5.64, 9.2], [-7.79, 5.54, 9.48], [-11.45, 2.58, 10.63], [-7.28, 2.01, 10.98], [-10.91, 5.0, 10.96], [-8.98, 3.53, 12.12], [-12.37, 0.22, 12.15], [-10.44, 1.68, 13.24], [-7.5, 5.32, 13.3], [-9.9, 5.88, 13.78], [-6.99, 2.18, 14.74], [-11.42, 2.28, 15.0], [-6.88, 4.33, 15.03], [-11.31, 4.44, 15.29], [-8.39, 0.73, 16.25], [-10.8, 1.29, 16.73], [-7.86, 4.94, 16.79], [-12.52, 6.39, 17.88], [-9.32, 3.08, 17.91], [-7.39, 1.63, 19.01], [-11.03, 4.6, 19.06], [-6.86, 4.04, 19.54], [-10.53, 1.13, 20.5], [-8.37, 1.03, 20.76], [-10.42, 5.59, 20.8], [-8.26, 5.48, 21.06], [-11.93, 2.57, 22.02], [-7.75, 2.01, 22.5], [-11.4, 4.98, 22.55], [-9.47, 3.53, 23.65], [-12.86, 0.22, 23.68], [-10.9, 1.67, 24.91], [-8.04, 5.37, 24.74], [-10.47, 5.83, 25.3], [-7.46, 2.3, 26.29], [-11.92, 2.27, 26.66], [-7.41, 4.47, 26.51], [-11.84, 4.44, 26.86], [-9.05, 0.79, 27.59], [-11.31, 1.42, 28.48], [-8.4, 5.05, 28.26], [-13.12, 6.35, 28.66], [-12.2, 1.97, 48.7], [-11.66, 5.04, 48.36], [-2.69, 3.19, 48.44], [-2.23, 0.43, 48.0], [-12.7, 3.38, 47.6], [-3.03, 5.08, 47.49], [-13.14, 0.19, 47.48], [-3.39, 1.84, 47.45], [-0.86, 4.8, 47.51], [-0.5, 2.15, 46.56], [-11.11, 3.38, 46.53], [-11.08, 0.23, 46.49], [-2.95, 1.89, 45.46], [-2.73, 5.1, 45.29], [-0.39, 6.49, 45.27], [-13.09, 3.85, 44.61], [-10.55, 0.22, 44.57], [-0.87, 1.87, 44.42], [-10.86, 3.55, 44.3], [-1.11, 5.18, 44.16], [-11.77, 1.56, 44.13], [-11.34, 5.53, 43.49], [-2.31, 3.6, 43.41], [-2.22, 0.24, 43.32], [-0.66, 5.28, 42.23], [-0.56, 1.92, 42.14], [-11.37, 3.28, 42.09], [-10.88, 0.63, 41.42], [-1.75, 0.32, 41.39], [-11.79, 5.27, 41.26], [-2.07, 3.64, 41.14], [-12.11, 1.97, 41.0], [-2.99, 1.66, 40.98], [-2.5, 5.62, 40.31], [-0.13, 0.37, 40.25], [-0.03, 3.63, 40.16], [-11.65, 2.05, 39.08], [-11.55, 5.3, 38.99], [-2.59, 3.36, 38.93], [-2.1, 0.71, 38.26], [-12.74, 3.71, 38.24], [-3.02, 5.35, 38.1], [-13.06, 0.41, 37.99], [-3.34, 2.05, 37.85], [-0.8, 5.05, 37.83], [-0.31, 2.39, 37.16], [-11.12, 3.76, 37.1], [-11.02, 0.41, 37.01], [-2.84, 2.16, 35.93], [-2.75, 5.43, 35.82], [-0.31, 0.17, 35.77], [-13.05, 4.12, 35.12], [-10.53, 0.52, 35.09], [-0.78, 2.15, 34.96], [-10.78, 3.81, 34.83], [-1.08, 5.47, 34.7], [-11.74, 1.86, 34.67], [-11.25, 5.8, 34.0], [-2.3, 3.88, 33.95], [-2.11, 0.56, 33.85], [-0.57, 5.51, 32.79], [-0.49, 2.33, 32.71], [-11.17, 3.52, 32.68], [-10.79, 0.91, 31.76], [-1.7, 0.62, 31.89], [-11.68, 5.52, 31.84], [-1.97, 3.98, 31.74], [-12.11, 2.34, 31.56], [-2.82, 2.03, 31.31], [-2.45, 5.89, 30.94], [-0.03, 0.65, 30.92], [-12.72, 3.87, 30.63], [-5.62, 5.28, 48.7], [-5.07, 1.73, 48.36], [-9.28, 6.5, 48.44], [-8.82, 3.74, 48.0], [-6.11, 0.08, 47.6], [-9.62, 1.77, 47.49], [-6.55, 3.5, 47.48], [-9.97, 5.15, 47.45], [-7.45, 1.49, 47.51], [-7.08, 5.46, 46.56], [-4.52, 0.07, 46.53], [-4.49, 3.53, 46.49], [-9.53, 5.2, 45.46], [-9.32, 1.8, 45.29], [-6.98, 3.18, 45.27], [-6.5, 0.54, 44.61], [-3.96, 3.53, 44.57], [-7.45, 5.18, 44.42], [-4.27, 0.25, 44.3], [-7.7, 1.88, 44.16], [-5.18, 4.87, 44.13], [-4.75, 2.23, 43.49], [-8.9, 0.29, 43.41], [-8.81, 3.55, 43.32], [-7.24, 1.97, 42.23], [-7.15, 5.22, 42.14], [-4.78, 6.59, 42.09], [-4.29, 3.94, 41.42], [-8.34, 3.63, 41.39], [-5.21, 1.96, 41.26], [-8.66, 0.33, 41.14], [-5.52, 5.28, 41.0], [-9.58, 4.97, 40.98], [-9.09, 2.31, 40.31], [-6.72, 3.68, 40.25], [-6.62, 0.33, 40.16], [-5.06, 5.36, 39.08], [-4.96, 2.0, 38.99], [-9.18, 0.06, 38.93], [-8.69, 4.02, 38.26], [-6.16, 0.4, 38.24], [-9.61, 2.04, 38.1], [-6.47, 3.72, 37.99], [-9.92, 5.36, 37.85], [-7.39, 1.74, 37.83], [-6.9, 5.7, 37.16], [-4.53, 0.46, 37.1], [-4.43, 3.71, 37.01], [-9.43, 5.45, 35.93], [-9.33, 2.1, 35.84], [-6.89, 3.47, 35.77], [-6.47, 0.79, 35.12], [-3.93, 3.83, 35.08], [-7.4, 5.43, 35.0], [-4.19, 0.54, 34.85], [-7.67, 2.15, 34.69], [-5.13, 5.17, 34.57], [-4.68, 2.51, 34.0], [-8.91, 0.59, 33.96], [-8.73, 3.78, 33.82], [-7.14, 2.16, 32.79], [-7.16, 5.59, 32.83], [-4.52, 0.33, 32.7], [-4.18, 4.22, 31.84], [-8.26, 3.83, 31.84], [-5.09, 2.24, 31.77], [-8.58, 0.59, 31.79], [-5.53, 5.6, 31.86], [-9.42, 5.26, 31.35], [-8.93, 2.47, 30.85], [-6.54, 3.96, 30.99], [-6.22, 0.37, 30.76]], "largest_force_eV_per_A": 0.026}, "notes_on_the_results": {"warnings": ["Ag₂SiS₃'s bare levels, and so the dipole, are those of its partly filled plane, and may be far from a real surface's. So may the line-up, where the crystals hardly bond."]}, "run_times": ["structure search with the learned potential PET-MAD and D3 (240 atoms): 795 s on 16 vCPUs (Intel Xeon).", "r²SCAN+rVV10 potentials and edges of a bulk crystal in our DFT code (24 atoms): 13 s on 16 vCPUs (AMD EPYC).", "HSE06 band edges of a bulk crystal in our DFT code (24 atoms): 30 s on 60 vCPUs (AMD EPYC).", "r²SCAN+rVV10 potentials and edges of a bulk crystal in our DFT code (12 atoms): 5 s on 16 vCPUs (AMD EPYC).", "HSE06 band edges of a bulk crystal in our DFT code (12 atoms): 39 s on 16 vCPUs (AMD EPYC).", "r²SCAN+rVV10 relaxation of a slab in our DFT code, 4 runs (144 to 240 atoms): 2,532 to 16,874 s each on 16 vCPUs (Intel Xeon).", "r²SCAN+rVV10 single point of a slab in our DFT code, 3 runs (144 to 240 atoms): 388 to 5,114 s each on 16 vCPUs (Intel Xeon).", "r²SCAN+rVV10 relaxation of a slab in our DFT code, 2 runs (96 atoms): 257 to 258 s each on 16 vCPUs (Intel Xeon).", "r²SCAN+rVV10 single point of a slab in our DFT code, 2 runs (96 atoms): 82 to 128 s each on 16 vCPUs (Intel Xeon)."]}